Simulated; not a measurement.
{"title": "Al (adatom) + In (top layer) → Al (top layer) + In (adatom), on InP(110)", "sort": "incorporation of an adatom", "process": "epitaxy on InP from the vapour, or its doping, pretreatment or contamination", "equation": "Al (adatom) + In (top layer) → Al (top layer) + In (adatom)", "surface": "InP(110): unreconstructed, and the face of cleavage rather than the usual one of growth. It is clean.", "series": [{"series": "incorporation of an adatom, as the crystal changes (dopant: Al; its sublattice: cation sites; face: (110); cover: none)", "what_changes": "the crystal", "here": "InP"}, {"series": "incorporation of an adatom, as the dopant changes (its sublattice: cation sites; crystal: InP; face: (110); cover: none)", "what_changes": "the dopant", "here": "Al"}], "method": {"slab": "The slab has 5 atomic layers, and was built at the bulk's r²SCAN+rVV10 lattice constants. Its lowest layer is held, as is the underside's ending of H. The top's reconstruction and cover were chosen, and weren't tested against others. For this record DFT relaxed all but the 24 held atoms of the slab's 73 (AlIn₃₀P₃₀H₁₂), in a periodic cell of 12.49 by 11.77 Å at 90° (1.47 nm²) that is 25 Å high. Any DFT that went into making the slab beforehand, as for its lattice constants, was done in our DFT code, another plane-wave PAW code.", "dft": "Plane-wave PAW DFT in VASP 6.6.1, with a cutoff of 500 eV, a 2×2 mesh of k-points shifted from Γ by 0.5 and 0.5 of a step, Gaussian smearing of 0.02 eV and a dipole correction. The PAW datasets are VASP's Al, H_GW, In_d and P_h, whose projectors are applied in real space on slabs. Structures were converged on r²SCAN+rVV10's own forces, to 0.03 eV/Å unless a doubt says otherwise, by our optimiser, in which a learned potential only chooses the next point. Each energy is then a single point from a fresh start, with its total moment held at a whole number. Where a closed shell on a slab had orbitals that polarise easily, or a narrow gap, a start with opposed moments was tried too, and a triplet if that won, if the gap was narrow or, in r²SCAN+rVV10, if one atom had filled and empty levels close together. A molecule with a small gap was tried at other total moments. Other methods began from r²SCAN+rVV10's moments, and on a slab kept an open shell's total. The lowest state is given, and that search can miss a lower one. The values in HSE06-D3(BJ), rev-vdW-DF2 and RPBE are such single points on r²SCAN+rVV10's structures, and not those methods' own minima or saddles. RPBE has no dispersion term, so can put a state that dispersion binds, as it does a large adsorbed molecule, far too high. Short launches in RPBE start each run, seed its spins, and print the charges of r²SCAN+rVV10's orbitals, which they then hold still. Their energies and forces, of which VASP can warn, aren't used.", "search": "Where a state's sites or forms were searched, that was done with the potential PET-MAD (PET-MAD-S 1.6, learned from r²SCAN without spin), with D3(BJ) added. DFT relaxed the lowest few, and its lowest is given, passing over any that were seen to have split or swapped atoms. A lower form may exist."}, "known_errors": ["This sort of energy hasn't been checked against measurements. These checks, and any counts of repeated searches, are from calculations in our DFT code, another code. On our DFT code's structures for 81 cases, VASP's barriers and energies differed from that code's by a mean 0.016 eV in r²SCAN+rVV10 (1.4% of their mean size), by 0.009 eV or less in HSE06-D3(BJ) and RPBE (under 1%), and by 0.031 eV in rev-vdW-DF2 (3%). In the 38 quickest of 64 cases that were repeated whole, r²SCAN+rVV10's values differed by a median 0.013 eV (1%). But three of those searches ended with another path or site, and had values up to fourfold, or 1.5 eV, apart.", "In our DFT code, a finer k-mesh moved barriers and reaction energies by under 0.01 eV on average (under 1%), and by 0.17 eV at most.", "Energies are electronic ones, extrapolated to no smearing, with no zero-point, thermal or entropy terms and no spin–orbit coupling. They hold for this slab and coverage, and the slab's size wasn't varied for this case."], "values": [{"quantity": "incorporation energy", "definition": "The change in energy as an adatom of Al and one In atom of the top layer swap roles, which is negative where that is favoured. Each adatom is in the lowest place that was found near the site, other than those in which it enters the lattice, which can be lower. No path between the two was calculated.", "eV": {"r²SCAN+rVV10": -1.1, "HSE06-D3(BJ)": -1.1, "rev-vdW-DF2": -1.09, "RPBE": -1.13}, "agreement": "The slab's 3 methods with dispersion agree on the sign, and span 0.01 eV, or 1% of r²SCAN+rVV10's value. RPBE, without dispersion, has the same sign as r²SCAN+rVV10."}], "notes": ["HSE06-D3(BJ)'s exact exchange is on VASP's coarser grid (PRECFOCK = Fast). "], "states": {"about": "All of these are r²SCAN+rVV10's, unless a key names another method. An atom's number is its place in the cell, and a bonded neighbour is any atom within about 1.3 times the sum of the covalent radii, which at a saddle can be a mere contact. An atom's moment is that within its Voronoi cell. A slab's gap and edges are those of the whole thin slab at its k-points, surface states and underside included, so they aren't the material's own. Those points omit Γ, so they can overstate even the slab's gap, and serve only to compare states. The dipole is the whole cell's, and is positive where its positive end is on top. Bader's charges are from VASP's smooth valence density, in basins that critic2 found, and in tests lay up to 0.23 e from those of our DFT code (about 6% of Si's, and 10% of H's). ", "each": [{"state": "Al as an adatom", "formula": "AlIn₃₀P₃₀H₁₂", "forms_relaxed_by_dft": 3, "bonded_neighbours_Å": {"Al73": "P4 2.44, P6 2.51, In1 2.72, In7 3.24", "In8": "P5 2.61, P20 2.65, P4 2.85"}, "bader_charges_e": {"Al73": 1.24, "In8": 0.68}, "moments_muB": {"cell": 1.0, "In8": 0.47, "P5": 0.15, "P20": 0.11}, "gap_eV": {"r²SCAN+rVV10": 0.74, "HSE06-D3(BJ)": 0.98}, "band_edges_from_the_vacuum_eV": {"r²SCAN+rVV10": {"highest_filled": -4.66, "lowest_empty": -3.91}, "HSE06-D3(BJ)": {"highest_filled": -4.73, "lowest_empty": -3.75}}, "dipole_e_Å": 0.09, "positions_Å": "In1 -0.02 -0.13 15.79; P4 1.85 4.04 15.90; P5 6.26 3.98 16.06; P6 -1.91 4.12 15.81; In7 0.03 5.57 15.16; In8 4.23 5.61 15.91; P20 4.13 7.19 13.79; Al73 -0.03 2.53 16.31"}, {"state": "Al in the top layer, and the In atom that it displaced as an adatom nearby", "formula": "AlIn₃₀P₃₀H₁₂", "forms_relaxed_by_dft": 4, "bonded_neighbours_Å": {"In73": "P5 2.96, P4 2.97, In2 3.08", "Al8": "P20 2.30, P4 2.33, P5 2.33"}, "bader_charges_e": {"In73": 0.41, "Al8": 1.99}, "moments_muB": {"cell": 1.0, "In73": 0.38, "In2": 0.26}, "gap_eV": {"r²SCAN+rVV10": 0.71, "HSE06-D3(BJ)": 0.92}, "band_edges_from_the_vacuum_eV": {"r²SCAN+rVV10": {"highest_filled": -4.38, "lowest_empty": -3.67}, "HSE06-D3(BJ)": {"highest_filled": -4.42, "lowest_empty": -3.5}}, "dipole_e_Å": 0.13, "positions_Å": "In2 4.16 -0.15 15.75; P4 2.28 4.27 15.80; P5 6.04 4.27 15.79; Al8 4.16 5.47 15.13; P20 4.16 7.27 13.69; In73 4.17 2.53 17.28"}]}, "run_times": ["relaxations with the learned potential PET-MAD and D3(BJ), 2 runs (73 atoms): 93 to 115 s each on 8 vCPUs (AMD EPYC).", "r²SCAN+rVV10 relaxation in VASP, with the learned potential PET-MAD choosing the steps, 7 runs (73 atoms): 1,955 to 4,039 s each on 32 vCPUs (AMD EPYC).", "r²SCAN+rVV10 single point in VASP, after a rough start in RPBE, 7 runs (73 atoms): 638 to 1,288 s each on 32 vCPUs (AMD EPYC, Intel Xeon).", "rev-vdW-DF2 single point in VASP, after a rough start in RPBE, 2 runs (73 atoms): 414 to 756 s each on 32 vCPUs (AMD EPYC).", "RPBE single point in VASP, after a rough start in RPBE, 2 runs (73 atoms): 588 to 609 s each on 32 vCPUs (AMD EPYC).", "HSE06-D3(BJ) single point in VASP, after a rough start in RPBE, 2 runs (73 atoms): 4,098 to 23,695 s each on 32 vCPUs (AMD EPYC)."]}